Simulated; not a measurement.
{"formula": "Cs2US3", "space_group": "C2/m", "property": "magnetic ordering temperature, exchange couplings and magnons", "method": {"name": "r²SCAN linear response, with a classical Monte Carlo", "program": "The DFT code and UppASD 6.0.2", "known_error": "Our tests had too few crystals with such spins to give its error."}, "notes": ["These values belong to the calculated collinear order, which may well not be the real one, and another order would have others.", "The spins are turned slightly, with all the electrons free to relax, and the energy is mapped on E = −Σ J e·e over pairs of unit vectors, so a positive J favours parallel spins.", "The response is on a k-mesh of 40 points, with 252 empty bands and a smearing of 0.05 eV.", "The Curie–Weiss temperature is much rougher than an ordering temperature, and can have the wrong sign where couplings compete.", "With the same couplings, quantum spins S would have mean-field and Curie–Weiss temperatures (S + 1)/S times as large as these classical ones.", "The remaining notes are on the crystal's structure and ground state.", "A partly filled 5f shell has several states in r²SCAN, and a calculation can end in one that is up to 0.1 eV per atom above the lowest, with another gap and another ranking of the magnetic orders.", "The ground state's moments on uranium are the spins alone, without the orbital moments that spin–orbit coupling brings. The real moments on uranium, and their order, may be quite different, or they may vanish.", "r²SCAN puts the filled 5f levels of uranium too high and the empty ones too low, so the real gap may be much wider than r²SCAN's.", "With spin–orbit coupling a gap in r²SCAN+rVV10 is usually too narrow, so it needn't be nearer the real one than the gap without.", "r²SCAN+rVV10 can choose the wrong magnetic order, or give one to a crystal that really has none."], "caution": "Some of these results are doubtful; see the notes after them.", "values": {"neel_temperature_K": null}, "structure": {"cell": {"a": 7.529, "b": 12.899, "c": 8.424, "beta": 107.53}, "sites": [["Cs", "2a", 0, 0, 0], ["Cs", "2d", 0, 0.5, 0.5], ["Cs", "4g", 0, 0.3523, 0], ["U", "4h", 0, 0.1685, 0.5], ["S", "4i", 0.1668, 0, 0.6846], ["S", "8j", 0.2382, 0.2002, 0.3056]], "relaxed_in": "r²SCAN+rVV10", "starting_structure": "a guess, made by putting other elements into another crystal's structure, and relaxing or resizing it with learned potentials"}, "ground_state": {"method": "r²SCAN+rVV10", "program": "dft", "energy_above_hull_meV_per_atom": 0, "magnetic_order": "antiferromagnetic"}, "notes_on_the_results": {"notes": ["Because of the f moments of U, none of the figures below is given as a value.", "In this calculation it is an insulator, with a gap of 0.31 eV. That is judged on a k-mesh, between whose points so narrow a gap may close. Its spins are U 2.00 μB, with what they induce around them. Spin–orbit coupling is left out, and the functional describes the f moments of U badly, so what follows may be far from the truth.", "The chief couplings in meV, each with the first atom's number of such neighbours and how their spins lie: U–U +47.1 (2 at 4.31 Å, parallel), +35.5 (1 at 4.35 Å, opposed), −1.4 (4 at 7.47 Å, opposed), −1.9 (2 at 7.53 Å, parallel), +0.03 (2 at 8.42 Å, parallel).", "All of one atom's couplings add up to: U +63.8 meV. In such a sum each counts as positive where it favours this order. The model fades them out between 7 and 14 Å, and each sum is of the faded ones, though the chief couplings are given whole. In the model, parallel spins lie 27 meV per spin below this order, with the structure held.", "Cooled in UppASD, the model ends in another collinear order, 27 meV per spin below this order. That gain is 45.5% of the cooled state's energy. In that state the U–U pairs at 4.35 Å that are opposed in this order have a mean cosine of +1.00, and the U–U pairs at 7.47 Å that are opposed in this order have a mean cosine of +1.00.", "In a classical Monte Carlo (UppASD) the cooled state orders at 131 K, against 453 K in mean field. That state isn't the collinear order that was calculated. Couplings from small turns may not hold so far from the calculated order, so they suggest only that turning some spins would lower it. In one direction its order has next to no stiffness, since its layers or chains are hardly coupled or since couplings cancel, and a lone layer or chain of such spins never quite orders. So the Monte Carlo's figure is only an estimate: the temperature at which the order spreads across the finite sample that was simulated, or across one of its layers. Whether and where the real crystal orders would depend on its anisotropy and on quantum fluctuations, which are left out. The Curie–Weiss temperature is +453 K for these classical spins."]}, "run_times": {"this_property": ["r²SCAN single point (24 atoms, 24 k-points, spin-polarised, light settings): 22 s on 16 vCPUs (Intel Xeon).", "r²SCAN single point with exchange couplings (24 atoms, 40 k-points, spin-polarised): 12 min on 32 vCPUs (Intel Xeon).", "UppASD, classical Heisenberg Monte Carlo temperature scan with the model's ground state (4 spins and 120 couplings per cell, supercells of some thousands of spins): 74 s on 16 vCPUs (AMD EPYC).", "Together these used 6.9 vCPU-hours."]}}